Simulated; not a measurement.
{"formula": "Ni3ZnSi5", "space_group": "C2/c", "property": "Bader charges", "method": {"name": "r²SCAN, with Bader's analysis of the density", "program": "our DFT code", "known_error": "In our tests on over 100 crystals, our DFT code's and VASP's mean charges of an element differed by 0.01 e in the median, and by about 0.3 e at most, in perchlorates, where our DFT code's match a calculation with all the electrons."}, "notes": ["Sites are numbered by element in the order of the structure's list, and are given only where an element's atoms differ by 0.05 e or more.", "A Bader charge is not an oxidation state: in a salt it's usually smaller, and in an alloy it also counts how the atoms share the space.", "Our own script averages the atoms' charges, and gives any maximum of the density on a bond between two like atoms of a non-metal or metalloid to those atoms.", "Electrons between the atoms, as in an electride, count as an atom's unless the density has a maximum there."], "structure": {"cell": {"a": 12.092, "b": 5.409, "c": 7.598, "beta": 108.43}, "sites": [["Ni", "4a", 0, 0, 0], ["Ni", "8f", 0.1731, 0.4881, 0.3368], ["Zn", "4e", 0, 0.7363, 0.25], ["Si", "4e", 0, 0.2478, 0.25], ["Si", "8f", 0.1641, 0.2533, 0.5856], ["Si", "8f", 0.1659, 0.2487, 0.0801]], "relaxed_in": "r²SCAN", "starting_structure": "a guess, made by putting other elements into another crystal's structure, and relaxing or resizing it with learned potentials"}, "values": {"mean_charges_e": {"Ni": -0.92, "Zn": 0.41, "Si": 0.47}, "charges_of_unlike_sites_e": {"Ni1": -0.82, "Ni2": -0.96, "Si1": 0.38, "Si2": 0.52, "Si3": 0.46}, "mean_basin_volumes_Å3": {"Ni": 13.3, "Zn": 11.7, "Si": 13.2}}, "ground_state": {"method": "r²SCAN", "program": "our DFT code", "energy_above_hull_meV_per_atom": 0, "magnetic_order": "none"}, "run_times": {"this_property": ["Our DFT code, r²SCAN single point with Bader charges (18 atoms, 432 k-points): 33 s on 16 vCPUs (AMD EPYC)."]}}